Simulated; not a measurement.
{"series": "Adsorption of the hydrides of Ge, As, Se and Br on α-cristobalite SiO₂(101) with 2.4 OSiMe₃ and 2.4 OH per nm²", "what_changes": "the element", "about": "These values are gathered from the members' own records, and the series may have further members that aren't given here. A pair of members is compared in the methods that have both. The methods disagree on it if two put it in opposite orders, each by more than any stated margin, and it's otherwise too close to tell if one is within that margin. Signs are counted likewise. A percentage is null where the mean size is within the margin. Agreement between methods doesn't show that they're right.", "quantities": [{"quantity": "adsorption energy, in eV", "methods_and_checks": ["Plane-wave PAW DFT, with one adsorbate in a periodic slab's cell. A learned potential proposed the poses, r²SCAN+rVV10 relaxed the best, and the other functionals took its lowest structure, which they relaxed again on metals and left as it was elsewhere, so another form may be lower in them. Each value is for the lowest structure found in which the adsorbate stays whole, counted from the clean slab and the free adsorbate, and is negative for binding. A member that reacted in every start, or in effect in its lowest structure, is missing. Reactions weren't searched for and no barrier was calculated, so a member with no remark on a lower product may be only metastable too. Members can also differ in their cell, as each one's coverage shows, and unlike surfaces in their slab's thickness and in how fully they're ended."], "members": [{"member": "GeH4", "note": "0.6 per nm²; no bond to the surface, reaching below the outermost atoms; its class is unchecked against measurements", "r²SCAN+rVV10": -0.28, "rev-vdW-DF2": -0.24, "RPBE-D3": -0.24, "HSE06-D3": -0.36, "ωB97M-V": -0.34}, {"member": "AsH3", "note": "0.6 per nm²; no bond to the surface, reaching below the outermost atoms; its class is unchecked against measurements", "r²SCAN+rVV10": -0.33, "rev-vdW-DF2": -0.28, "RPBE-D3": -0.28, "HSE06-D3": -0.43, "ωB97M-V": -0.38}, {"member": "H2Se", "note": "0.6 per nm²; hydrogen-bonded, reaching below the outermost atoms; its class is unchecked against measurements", "r²SCAN+rVV10": -0.44, "rev-vdW-DF2": -0.39, "RPBE-D3": -0.39, "HSE06-D3": -0.51, "ωB97M-V": -0.44}, {"member": "HBr", "note": "0.6 per nm²; hydrogen-bonded, reaching below the outermost atoms; its class is unchecked against measurements", "r²SCAN+rVV10": -0.45, "rev-vdW-DF2": -0.4, "RPBE-D3": -0.37, "HSE06-D3": -0.49, "ωB97M-V": -0.42}], "agreement": {"margin": 0.05, "all methods": {"on_each_member's_sign": {"agree": 4, "disagree": 0}, "on_each_pair's_order": {"agree": 3, "disagree": 0, "too_close_to_tell": 3}}, "rev-vdW-DF2 against r²SCAN+rVV10": {"on_each_member's_sign": {"agree": 4, "disagree": 0}, "on_each_pair's_order": {"agree": 4, "disagree": 0, "too_close_to_tell": 2}, "mean_difference": 0.0475, "mean_absolute_difference_as_percent_of_the_mean_size": 12.7, "mean_absolute_difference_in_changes_between_members_as_percent_of_their_mean_size": 4.8}, "RPBE-D3 against r²SCAN+rVV10": {"on_each_member's_sign": {"agree": 4, "disagree": 0}, "on_each_pair's_order": {"agree": 4, "disagree": 0, "too_close_to_tell": 2}, "mean_difference": 0.055, "mean_absolute_difference_as_percent_of_the_mean_size": 14.7, "mean_absolute_difference_in_changes_between_members_as_percent_of_their_mean_size": 19.4}, "HSE06-D3 against r²SCAN+rVV10": {"on_each_member's_sign": {"agree": 4, "disagree": 0}, "on_each_pair's_order": {"agree": 4, "disagree": 0, "too_close_to_tell": 2}, "mean_difference": -0.0725, "mean_absolute_difference_as_percent_of_the_mean_size": 19.3, "mean_absolute_difference_in_changes_between_members_as_percent_of_their_mean_size": 30.6}, "ωB97M-V against r²SCAN+rVV10": {"on_each_member's_sign": {"agree": 4, "disagree": 0}, "on_each_pair's_order": {"agree": 3, "disagree": 0, "too_close_to_tell": 3}, "mean_difference": -0.02, "mean_absolute_difference_as_percent_of_the_mean_size": 9.3, "mean_absolute_difference_in_changes_between_members_as_percent_of_their_mean_size": 51.6}}}]}